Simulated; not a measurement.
{"series": "Local modes of P_Si–Si_Hf in hafnon, HfSiO₄, by charge", "what_changes": "the charge", "about": "These values are gathered from the members' own records, and the series may have further members that aren't given here. A pair of members is compared in the methods that have both. The methods disagree on it if two put it in opposite orders, each by more than any stated margin, and it's otherwise too close to tell if one is within that margin. Signs are counted likewise. A percentage is null where the mean size is within the margin. Agreement between methods doesn't show that they're right.", "quantities": [{"quantity": "the harmonic wavenumber of the highest local vibrational mode of the defect's light atoms and their neighbours, in cm⁻¹", "methods_and_checks": ["Plane-wave PAW DFT in VASP, by finite displacements, in cells of 64 to 224 sites. Each method relaxes the defect itself, on one fixed lattice. A mode counts as local only outside the host's phonon bands, so a defect with none may still vibrate faster than one whose mode lies in a gap between them. Another method's value is for the mode that is highest in r²SCAN, though it may not be that method's own highest. It's r²SCAN's value times their ratio, which may be from a smaller cell or fewer k-points. A small v is a vacancy. For modes of heavier atoms, r²SCAN passed a check against 45 measured lines in semiconductors, with none in an oxide. It found no mode for one. Its harmonic values of the rest were 2.0% off on average and 9% at worst, and its changes between defects in one host were 8% off, with the right sign in 269 of the 270 that were over 3%. HSE06 was about 2% off, and PBEsol and RPBE 3 to 4% too low."], "members": [{"member": "-1", "note": "In r²SCAN it lies 5% above the host's phonon bands, but so near them that the longest longitudinal optical waves, which the cell lacks, may reach it. The light atom with the largest share is P (36%), which is nearest to O at 1.50 Å and O at 1.54 Å.", "r²SCAN": 1177.0, "HSE06": 1188.0, "PBEsol": 1144.0, "RPBE": 1149.0}, {"member": "+1", "note": "In r²SCAN it lies 5% above the host's phonon bands, but so near them that the longest longitudinal optical waves, which the cell lacks, may reach it. The light atom with the largest share is P (35%), which is nearest to O at 1.51 Å and O at 1.51 Å. Its form may be metastable in r²SCAN.", "r²SCAN": 1170.0, "HSE06": 1179.0, "PBEsol": 1144.0, "RPBE": 1152.0}], "agreement": {"margin": 10.0, "all methods": {"on_each_member's_sign": {"agree": 2, "disagree": 0}, "on_each_pair's_order": {"agree": 0, "disagree": 0, "too_close_to_tell": 1}}, "HSE06 against r²SCAN": {"on_each_member's_sign": {"agree": 2, "disagree": 0}, "on_each_pair's_order": {"agree": 0, "disagree": 0, "too_close_to_tell": 1}, "mean_difference": 10.0, "mean_absolute_difference_as_percent_of_the_mean_size": 0.9, "mean_absolute_difference_in_changes_between_members_as_percent_of_their_mean_size": null}, "PBEsol against r²SCAN": {"on_each_member's_sign": {"agree": 2, "disagree": 0}, "on_each_pair's_order": {"agree": 0, "disagree": 0, "too_close_to_tell": 1}, "mean_difference": -29.5, "mean_absolute_difference_as_percent_of_the_mean_size": 2.5, "mean_absolute_difference_in_changes_between_members_as_percent_of_their_mean_size": null}, "RPBE against r²SCAN": {"on_each_member's_sign": {"agree": 2, "disagree": 0}, "on_each_pair's_order": {"agree": 0, "disagree": 0, "too_close_to_tell": 1}, "mean_difference": -23.0, "mean_absolute_difference_as_percent_of_the_mean_size": 2.0, "mean_absolute_difference_in_changes_between_members_as_percent_of_their_mean_size": null}}}]}